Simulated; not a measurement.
{"material": "F-43m AlP(110) on R-3 ZnPtF₆(01-12)", "family": "junctions of semiconductors and insulators", "design": {"substrate": "ZnPtF6", "film": "AlP", "fit": 1}, "method": "One abrupt interface between two stoichiometric slabs in vacuum, at 0 K, with the film strained to the substrate. Indices are on the axes of each space group's standard setting. Each crystal was relaxed beforehand in r²SCAN+rVV10 in VASP. The learned potential PET-MAD ranked its faces and endings, and with D3 chose the arrangement, and but for magnetic metals and some other magnets set the film's thinning and inner displacements and each slab's far face, which DFT holds as they are. r²SCAN+rVV10 in our DFT code (PAW, 480 eV, dipole correction) relaxed up to 6 Å on each side of the interface, and the same atoms of each slab alone, for up to three pairs of endings. The values are those of the pair with the highest work of separation less the cost of its two cuts, which is the potential's less what the bare slabs gain in DFT. Band edges are those of the unstrained bulk crystals in HSE06, plus any spin–orbit shift from r²SCAN in VASP, lined up by the atoms' potentials in each slab's middle, and followed to the interface along any field there.", "check_against_measurements": {"summary": "The valence offsets were compared with published measurements on 103 pairs, whatever face was measured, and the conduction offsets on 40, many of them derived from measured gaps. They were 0.91 and 0.93 eV off (root mean square). Half of the valence offsets were within 0.38 eV, but 19 missed by over 1 eV, and the worst by 3.9 eV. Sorted afterwards, those with a face that is said to be made neutral by a partly filled plane, or with a warning of a field, did no better than predicting no change, and those with a gap of over 6 eV were about 1.2 eV off. The work and the dipole are unchecked. About a fifth of the library was added after this comparison: most of its magnets, ordered alloys and semimetals, every crystal of over 24 atoms, and those with Pr, Nd or a noble gas.", "properties": {"valence offset": {"bar": "missed, with a mean error in a change of 0.92 eV, against a bar of 0.35 and 1.76 for predicting no change", "least_change_taken_as_resolved": "0.95 eV"}, "conduction offset": {"bar": "missed, with a mean error in a change of 0.70 eV, against a bar of 0.35 and 1.42 for predicting no change", "least_change_taken_as_resolved": "0.95 eV"}}}, "known_limit": "Our DFT code often warns that a k-mesh, which is shifted off Γ, lacks the crystal's symmetry. For 107 bulk crystals with that warning, the HSE06 gaps were within 0.1 eV of VASP's. Its effect on the slabs is untested.", "warnings": ["Nothing tests how far the two crystals would react in time, or whether this interface could be grown. Other faces, endings or oxygen contents can give very different values."], "caution": "Some of these results are doubtful; see the notes after them.", "substrate": {"formula": "ZnPtF6", "space_group": "R-3", "lattice_lengths_A": [4.885, 4.885, 13.763], "face": "(01-12)", "cells_in_the_ending": 1, "outer_planes_before_relaxing": "F, F₂ at 1.2 Å, ZnPt at 1.8 Å, F₂ at 2.4 Å (the cut goes through a plane of F₂, and leaves it partly filled, with F)", "on_the_relaxed_bare_face": "each element's outermost atom lies at a depth of 0.0 Å for F, 1.7 Å for Pt and 1.9 Å for Zn", "hse06_gap_eV": 4.27, "r2scan_rvv10_gap_without_spin_orbit_coupling_eV": 2.73, "spin_orbit_coupling_included": true, "bare_ionisation_energy_eV": 10.17, "bare_electron_affinity_eV": 5.9}, "film": {"formula": "AlP", "space_group": "F-43m", "lattice_lengths_A": [5.464, 5.464, 5.464], "face": "(110)", "cells_in_the_ending": 1, "outer_planes_before_relaxing": "AlP, AlP at 1.9 Å", "on_the_relaxed_bare_face": "each element's outermost atom lies at a depth of 0.0 Å for P and 0.6 Å for Al", "note": "The lattice lengths are the unstrained crystal's, and the bare levels the strained film's.", "hse06_gap_eV": 2.27, "r2scan_rvv10_gap_without_spin_orbit_coupling_eV": 1.86, "spin_orbit_coupling_included": false, "bare_ionisation_energy_eV": 6.28, "bare_electron_affinity_eV": 4.01}, "fit": "5 cells of AlP(110) on 4 of ZnPtF₆(01-12), with [001] along [01-1-1], in 105.2 Å² and 260 atoms; the film is strained by +1.1% and −1.4% in the plane and +0.4% along its normal", "values": {"valence_offset_eV": 2.12, "conduction_offset_eV": 0.11, "work_of_separation_J_per_m2": 1.04, "shortest_distance_across_A": 1.73, "interface_dipole_eV": -1.78, "alignment": "between types I and II, as the two conduction edges are nearly level"}, "standard_errors": {}, "definitions": {"valence_offset_eV": "The film's valence edge less the substrate's.", "conduction_offset_eV": "The film's conduction edge less the substrate's.", "work_of_separation_J_per_m2": "The energy to part the interface into two relaxed slabs, with the film still strained.", "shortest_distance_across_A": "The shortest distance between an atom of the substrate and one of the film.", "interface_dipole_eV": "How far joining raises the film's levels against the substrate's, from where a common vacuum level puts them."}, "search": ["the learned potential PET-MAD, with D3's dispersion, relaxed 32 placings, and has a work of separation of 1.19 J/m² for this one", "ZnPtF₆ ends, before relaxing and in one cell of its face, in F, F₂ at 1.2 Å, ZnPt at 1.8 Å, F₂ at 2.4 Å (the cut goes through a plane of F₂, and leaves it partly filled, with F)", "AlP ends, before relaxing and in one cell of its face, in AlP, AlP at 1.9 Å"], "other_endings": [], "bonding": "shortest distance across 1.73 Å (Al–F, the film's atom first); contacts within 1.17 times their covalent radii and 0.7 Å of both atoms' shortest: Al–F 4.8 per nm² at 1.73–1.85 Å, P–Zn 2.9 per nm² at 2.47–2.54 Å", "structure": {"cell_A": [[0.0, 5.385, 0.0], [-19.538, 0.0, 0.0], [0.0, 0.0, 50.4]], "symbols": "F F F Zn Pt F F F F F F Zn Pt F F F F F F Zn Pt F F F F F F Zn Pt F F F F F F Zn Pt F F F F F F Zn Pt F F F F F F Zn Pt F F F F F F Zn Pt F F F F F F Zn Pt F F F F F F Zn Pt F F F F F F Zn Pt F F F F F F Zn Pt F F F F F F Zn Pt F F F F F F Zn Pt F F F F F F Zn Pt F F F F F F Zn Pt F F F F F F Zn Pt F F F F F F Zn Pt F F F F F F Zn Pt F F F F F F Zn Pt F F F Al P Al P Al P Al P Al P Al P Al P Al P Al P Al P Al P Al P Al P Al P Al P Al P Al P Al P Al P Al P Al P Al P Al P Al P Al P Al P Al P Al P Al P Al P Al P Al P Al P Al P Al P Al P Al P Al P Al P Al P Al P Al P Al P Al P Al P Al P Al P Al P Al P Al P", "substrate_atoms": 160, "positions_from_the_learned_potential_A": [[-11.49, 4.91, 6.84], [-13.78, 0.3, 8.01], [-13.07, 3.0, 7.99], [-14.57, 1.94, 8.75], [-12.21, 4.66, 8.56], [-11.37, 0.95, 9.11], [-10.64, 3.64, 9.09], [-12.98, 4.38, 10.38], [-13.81, 1.69, 10.53], [-11.33, 2.42, 11.66], [-10.57, 5.15, 11.67], [-12.22, 4.13, 12.23], [-14.65, 1.43, 12.27], [-13.86, 3.12, 12.84], [-13.06, 0.46, 12.85], [-10.56, 1.19, 14.03], [-11.42, 3.89, 14.09], [-13.8, 4.62, 15.27], [-13.01, 1.96, 15.29], [-14.65, 0.95, 15.86], [-12.21, 3.65, 15.86], [-11.41, 5.33, 16.44], [-10.62, 2.68, 16.45], [-13.0, 3.4, 17.63], [-13.86, 0.72, 17.7], [-11.36, 1.45, 18.87], [-10.57, 4.18, 18.89], [-12.23, 3.18, 19.38], [-14.64, 0.47, 19.47], [-13.83, 2.15, 20.05], [-13.05, 4.89, 20.05], [-10.52, 0.23, 21.27], [-11.43, 2.93, 21.2], [-13.84, 3.62, 22.37], [-12.93, 0.96, 22.43], [-14.48, 5.33, 23.19], [-12.22, 2.71, 22.91], [-11.6, 4.45, 23.46], [-10.58, 1.89, 23.52], [-12.86, 2.53, 24.81], [-6.6, 4.91, 6.84], [-8.9, 0.3, 8.01], [-8.19, 3.0, 7.99], [-9.69, 1.94, 8.75], [-7.33, 4.66, 8.56], [-6.49, 0.95, 9.11], [-5.76, 3.64, 9.09], [-8.09, 4.38, 10.38], [-8.92, 1.69, 10.53], [-6.44, 2.42, 11.66], [-5.68, 5.15, 11.67], [-7.34, 4.13, 12.23], [-9.76, 1.43, 12.27], [-8.97, 3.12, 12.84], [-8.18, 0.46, 12.85], [-5.68, 1.19, 14.03], [-6.54, 3.89, 14.09], [-8.92, 4.62, 15.27], [-8.12, 1.96, 15.29], [-9.77, 0.95, 15.86], [-7.33, 3.65, 15.86], [-6.53, 5.33, 16.44], [-5.74, 2.68, 16.45], [-8.12, 3.4, 17.63], [-8.98, 0.72, 17.7], [-6.47, 1.45, 18.87], [-5.68, 4.18, 18.89], [-7.35, 3.17, 19.41], [-9.77, 0.47, 19.47], [-8.94, 2.14, 20.08], [-8.18, 4.87, 20.07], [-5.77, 0.22, 21.17], [-6.55, 2.88, 21.33], [-8.93, 3.75, 22.53], [-8.21, 0.99, 22.6], [-9.87, 0.02, 23.18], [-7.39, 2.7, 23.04], [-6.5, 4.35, 23.63], [-5.79, 1.69, 23.6], [-8.3, 2.64, 24.86], [-1.72, 4.91, 6.84], [-4.01, 0.3, 8.01], [-3.3, 3.0, 7.99], [-4.81, 1.94, 8.75], [-2.44, 4.66, 8.56], [-1.6, 0.95, 9.11], [-0.87, 3.64, 9.09], [-3.21, 4.38, 10.38], [-4.04, 1.69, 10.53], [-1.56, 2.42, 11.66], [-0.8, 5.15, 11.67], [-2.45, 4.13, 12.23], [-4.88, 1.43, 12.27], [-4.09, 3.12, 12.84], [-3.3, 0.46, 12.85], [-0.79, 1.19, 14.03], [-1.65, 3.89, 14.09], [-4.03, 4.62, 15.27], [-3.24, 1.96, 15.29], [-4.88, 0.95, 15.86], [-2.44, 3.65, 15.86], [-1.64, 5.33, 16.44], [-0.85, 2.68, 16.45], [-3.23, 3.4, 17.63], [-4.09, 0.72, 17.7], [-1.59, 1.45, 18.87], [-0.8, 4.18, 18.89], [-2.42, 3.16, 19.44], [-4.88, 0.47, 19.44], [-4.04, 2.14, 20.07], [-3.3, 4.87, 20.08], [-0.61, 0.21, 21.38], [-1.61, 2.82, 21.58], [-4.03, 3.67, 22.43], [-3.33, 1.02, 22.82], [-4.97, 5.37, 22.89], [-2.53, 2.77, 23.26], [-1.58, 4.45, 23.62], [-0.94, 1.92, 24.31], [-3.8, 2.7, 24.97], [-16.37, 4.91, 6.84], [-18.66, 0.3, 8.01], [-17.96, 3.0, 7.99], [-19.46, 1.94, 8.75], [-17.1, 4.66, 8.56], [-16.26, 0.95, 9.11], [-15.53, 3.64, 9.09], [-17.86, 4.38, 10.38], [-18.69, 1.69, 10.53], [-16.21, 2.42, 11.66], [-15.45, 5.15, 11.67], [-17.1, 4.13, 12.23], [-19.53, 1.43, 12.27], [-18.74, 3.12, 12.84], [-17.95, 0.46, 12.85], [-15.45, 1.19, 14.03], [-16.3, 3.89, 14.09], [-18.68, 4.62, 15.27], [-17.89, 1.96, 15.29], [-19.54, 0.95, 15.86], [-17.1, 3.65, 15.86], [-16.3, 5.33, 16.44], [-15.51, 2.68, 16.45], [-17.89, 3.4, 17.63], [-18.75, 0.72, 17.7], [-16.24, 1.45, 18.87], [-15.45, 4.18, 18.89], [-17.1, 3.17, 19.38], [-19.52, 0.47, 19.49], [-18.72, 2.15, 20.07], [-17.94, 4.88, 20.08], [-15.34, 0.22, 21.3], [-16.34, 2.87, 21.19], [-18.64, 3.47, 22.54], [-17.76, 0.94, 22.55], [-19.27, 5.22, 23.21], [-16.93, 2.66, 22.99], [-16.24, 4.39, 23.49], [-15.28, 1.81, 23.56], [-17.26, 2.52, 24.96], [-10.54, 3.77, 42.96], [-8.59, 2.69, 43.56], [-8.59, 1.48, 41.53], [-10.54, 0.14, 41.44], [-10.54, 4.16, 39.49], [-8.59, 2.81, 39.53], [-8.59, 1.48, 37.58], [-10.54, 0.14, 37.58], [-10.54, 4.17, 35.64], [-8.59, 2.83, 35.64], [-8.59, 1.48, 33.7], [-10.54, 0.14, 33.7], [-10.54, 4.17, 31.76], [-8.59, 2.83, 31.76], [-8.61, 1.49, 29.83], [-10.55, 0.14, 29.81], [-10.53, 4.23, 27.78], [-8.56, 2.94, 27.99], [-8.52, 1.47, 26.19], [-10.42, 0.18, 25.84], [-14.45, 3.77, 42.96], [-12.5, 2.69, 43.56], [-12.5, 1.48, 41.53], [-14.45, 0.14, 41.44], [-14.45, 4.16, 39.49], [-12.5, 2.81, 39.53], [-12.49, 1.48, 37.58], [-14.45, 0.14, 37.58], [-14.45, 4.17, 35.64], [-12.49, 2.83, 35.64], [-12.49, 1.48, 33.7], [-14.45, 0.14, 33.7], [-14.45, 4.17, 31.76], [-12.49, 2.83, 31.76], [-12.51, 1.48, 29.81], [-14.45, 0.1, 29.76], [-14.47, 4.13, 27.73], [-12.48, 2.85, 27.89], [-12.49, 1.34, 26.09], [-14.46, 0.07, 25.77], [-18.36, 3.77, 42.96], [-16.41, 2.69, 43.56], [-16.4, 1.48, 41.53], [-18.36, 0.14, 41.44], [-18.36, 4.16, 39.49], [-16.4, 2.81, 39.53], [-16.4, 1.48, 37.58], [-18.36, 0.14, 37.58], [-18.36, 4.17, 35.64], [-16.4, 2.83, 35.64], [-16.4, 1.48, 33.7], [-18.36, 0.14, 33.7], [-18.36, 4.17, 31.76], [-16.4, 2.83, 31.76], [-16.4, 1.45, 29.81], [-18.35, 0.08, 29.76], [-18.4, 4.1, 27.74], [-16.43, 2.77, 27.87], [-16.53, 1.26, 26.05], [-18.47, 5.34, 25.73], [-2.73, 3.77, 42.96], [-0.78, 2.69, 43.56], [-0.77, 1.48, 41.53], [-2.73, 0.14, 41.44], [-2.72, 4.16, 39.49], [-0.77, 2.81, 39.53], [-0.77, 1.48, 37.58], [-2.73, 0.14, 37.58], [-2.73, 4.17, 35.64], [-0.77, 2.83, 35.64], [-0.77, 1.48, 33.7], [-2.73, 0.14, 33.7], [-2.73, 4.17, 31.76], [-0.77, 2.83, 31.76], [-0.74, 1.47, 29.8], [-2.7, 0.15, 29.88], [-2.7, 4.17, 27.95], [-0.8, 2.78, 27.85], [-0.85, 1.25, 26.03], [-2.78, 0.03, 26.06], [-6.64, 3.77, 42.96], [-4.68, 2.69, 43.56], [-4.68, 1.48, 41.53], [-6.64, 0.14, 41.44], [-6.63, 4.16, 39.49], [-4.68, 2.81, 39.53], [-4.68, 1.48, 37.58], [-6.63, 0.14, 37.58], [-6.63, 4.17, 35.64], [-4.68, 2.83, 35.64], [-4.68, 1.48, 33.7], [-6.63, 0.14, 33.7], [-6.63, 4.17, 31.76], [-4.68, 2.83, 31.76], [-4.67, 1.46, 29.86], [-6.64, 0.17, 29.88], [-6.59, 4.24, 27.92], [-4.67, 2.9, 28.04], [-4.47, 1.53, 26.17], [-6.51, 0.33, 26.15]], "relaxed_positions_A": [[-11.49, 4.91, 6.84], [-13.78, 0.3, 8.01], [-13.07, 3.0, 7.99], [-14.57, 1.94, 8.75], [-12.21, 4.66, 8.56], [-11.37, 0.95, 9.11], [-10.64, 3.64, 9.09], [-12.98, 4.38, 10.38], [-13.81, 1.69, 10.53], [-11.33, 2.42, 11.66], [-10.57, 5.15, 11.67], [-12.22, 4.13, 12.23], [-14.65, 1.43, 12.27], [-13.86, 3.12, 12.84], [-13.06, 0.46, 12.85], [-10.56, 1.19, 14.03], [-11.42, 3.89, 14.09], [-13.8, 4.62, 15.27], [-13.01, 1.96, 15.29], [-14.65, 0.95, 15.86], [-12.21, 3.65, 15.86], [-11.41, 5.33, 16.44], [-10.62, 2.68, 16.45], [-13.0, 3.4, 17.63], [-13.86, 0.72, 17.7], [-11.36, 1.45, 18.87], [-10.57, 4.18, 18.89], [-12.24, 3.17, 19.38], [-14.65, 0.47, 19.47], [-13.84, 2.15, 20.04], [-13.06, 4.89, 20.03], [-10.5, 0.24, 21.26], [-11.43, 2.93, 21.17], [-13.81, 3.59, 22.37], [-12.9, 0.96, 22.42], [-14.34, 5.27, 23.32], [-12.17, 2.7, 22.9], [-11.53, 4.43, 23.45], [-10.54, 1.87, 23.49], [-12.73, 2.49, 24.8], [-6.6, 4.91, 6.84], [-8.9, 0.3, 8.01], [-8.19, 3.0, 7.99], [-9.69, 1.94, 8.75], [-7.33, 4.66, 8.56], [-6.49, 0.95, 9.11], [-5.76, 3.64, 9.09], [-8.09, 4.38, 10.38], [-8.92, 1.69, 10.53], [-6.44, 2.42, 11.66], [-5.68, 5.15, 11.67], [-7.34, 4.13, 12.23], [-9.76, 1.43, 12.27], [-8.97, 3.12, 12.84], [-8.18, 0.46, 12.85], [-5.68, 1.19, 14.03], [-6.54, 3.89, 14.09], [-8.92, 4.62, 15.27], [-8.12, 1.96, 15.29], [-9.77, 0.95, 15.86], [-7.33, 3.65, 15.86], [-6.53, 5.33, 16.44], [-5.74, 2.68, 16.45], [-8.12, 3.4, 17.63], [-8.98, 0.72, 17.7], [-6.47, 1.45, 18.87], [-5.68, 4.18, 18.89], [-7.34, 3.17, 19.41], [-9.77, 0.47, 19.47], [-8.96, 2.15, 20.04], [-8.19, 4.88, 20.04], [-5.8, 0.3, 21.15], [-6.61, 2.95, 21.27], [-9.0, 3.74, 22.44], [-8.19, 0.99, 22.53], [-9.76, -0.01, 23.3], [-7.43, 2.75, 22.99], [-6.7, 4.45, 23.6], [-5.82, 1.82, 23.58], [-8.23, 2.61, 24.81], [-1.72, 4.91, 6.84], [-4.01, 0.3, 8.01], [-3.3, 3.0, 7.99], [-4.81, 1.94, 8.75], [-2.44, 4.66, 8.56], [-1.6, 0.95, 9.11], [-0.87, 3.64, 9.09], [-3.21, 4.38, 10.38], [-4.04, 1.69, 10.53], [-1.56, 2.42, 11.66], [-0.8, 5.15, 11.67], [-2.45, 4.13, 12.23], [-4.88, 1.43, 12.27], [-4.09, 3.12, 12.84], [-3.3, 0.46, 12.85], [-0.79, 1.19, 14.03], [-1.65, 3.89, 14.09], [-4.03, 4.62, 15.27], [-3.24, 1.96, 15.29], [-4.88, 0.95, 15.86], [-2.44, 3.65, 15.86], [-1.64, 5.33, 16.44], [-0.85, 2.68, 16.45], [-3.23, 3.4, 17.63], [-4.09, 0.72, 17.7], [-1.59, 1.45, 18.87], [-0.8, 4.18, 18.89], [-2.41, 3.16, 19.51], [-4.89, 0.48, 19.44], [-4.09, 2.15, 20.03], [-3.32, 4.89, 20.05], [-0.64, 0.22, 21.3], [-1.63, 2.88, 21.37], [-4.3, 3.84, 22.57], [-3.35, 1.08, 22.69], [-5.05, 5.49, 22.94], [-2.46, 2.78, 23.13], [-1.47, 4.45, 23.64], [-0.36, 1.88, 24.4], [-3.55, 2.68, 24.91], [-16.37, 4.91, 6.84], [-18.66, 0.3, 8.01], [-17.96, 3.0, 7.99], [-19.46, 1.94, 8.75], [-17.1, 4.66, 8.56], [-16.26, 0.95, 9.11], [-15.53, 3.64, 9.09], [-17.86, 4.38, 10.38], [-18.69, 1.69, 10.53], [-16.21, 2.42, 11.66], [-15.45, 5.15, 11.67], [-17.1, 4.13, 12.23], [-19.53, 1.43, 12.27], [-18.74, 3.12, 12.84], [-17.95, 0.46, 12.85], [-15.45, 1.19, 14.03], [-16.3, 3.89, 14.09], [-18.68, 4.62, 15.27], [-17.89, 1.96, 15.29], [-19.54, 0.95, 15.86], [-17.1, 3.65, 15.86], [-16.3, 5.33, 16.44], [-15.51, 2.68, 16.45], [-17.89, 3.4, 17.63], [-18.75, 0.72, 17.7], [-16.24, 1.45, 18.87], [-15.45, 4.18, 18.89], [-17.13, 3.17, 19.41], [-19.53, 0.47, 19.49], [-18.73, 2.14, 20.06], [-17.94, 4.89, 20.05], [-15.31, 0.22, 21.28], [-16.34, 2.85, 21.2], [-18.53, 3.58, 22.53], [-17.79, 0.96, 22.6], [-19.18, 5.2, 23.49], [-16.9, 2.65, 23.02], [-16.12, 4.36, 23.48], [-15.29, 1.72, 23.59], [-17.16, 2.47, 24.98], [-10.22, 3.71, 42.98], [-8.27, 2.62, 43.58], [-8.26, 1.42, 41.54], [-10.22, 0.08, 41.45], [-10.22, 4.09, 39.51], [-8.26, 2.74, 39.54], [-8.26, 1.42, 37.59], [-10.22, 0.07, 37.59], [-10.22, 4.11, 35.65], [-8.26, 2.77, 35.65], [-8.26, 1.42, 33.71], [-10.22, 0.07, 33.71], [-10.22, 4.11, 31.77], [-8.26, 2.77, 31.77], [-8.28, 1.44, 29.83], [-10.22, 0.08, 29.79], [-10.2, 4.16, 27.77], [-8.22, 2.88, 27.95], [-8.19, 1.42, 26.14], [-10.13, 0.13, 25.8], [-14.13, 3.71, 42.98], [-12.18, 2.62, 43.58], [-12.17, 1.42, 41.54], [-14.13, 0.08, 41.45], [-14.12, 4.09, 39.51], [-12.17, 2.74, 39.54], [-12.17, 1.42, 37.59], [-14.12, 0.07, 37.59], [-14.12, 4.11, 35.65], [-12.17, 2.77, 35.65], [-12.17, 1.42, 33.71], [-14.12, 0.07, 33.71], [-14.12, 4.11, 31.77], [-12.17, 2.77, 31.77], [-12.18, 1.42, 29.81], [-14.12, 0.03, 29.76], [-14.16, 4.07, 27.75], [-12.16, 2.79, 27.87], [-12.21, 1.3, 26.06], [-14.18, 0.02, 25.77], [-18.04, 3.71, 42.98], [-16.08, 2.62, 43.58], [-16.08, 1.42, 41.54], [-18.03, 0.08, 41.45], [-18.03, 4.09, 39.51], [-16.08, 2.74, 39.54], [-16.08, 1.42, 37.59], [-18.03, 0.07, 37.59], [-18.03, 4.11, 35.65], [-16.08, 2.77, 35.65], [-16.08, 1.42, 33.71], [-18.03, 0.07, 33.71], [-18.03, 4.11, 31.77], [-16.08, 2.77, 31.77], [-16.06, 1.39, 29.83], [-18.02, 0.03, 29.8], [-18.05, 4.05, 27.83], [-16.1, 2.7, 27.87], [-16.24, 1.24, 26.0], [-18.12, 5.22, 25.8], [-2.41, 3.71, 42.98], [-0.45, 2.62, 43.58], [-0.45, 1.42, 41.54], [-2.4, 0.08, 41.45], [-2.4, 4.09, 39.51], [-0.45, 2.74, 39.54], [-0.45, 1.42, 37.59], [-2.4, 0.07, 37.59], [-2.4, 4.11, 35.65], [-0.45, 2.77, 35.65], [-0.45, 1.42, 33.71], [-2.4, 0.07, 33.71], [-2.4, 4.11, 31.77], [-0.45, 2.77, 31.77], [-0.41, 1.39, 29.84], [-2.39, 0.1, 29.88], [-2.38, 4.08, 27.99], [-0.45, 2.73, 27.91], [-0.37, 1.29, 26.03], [-2.37, 0.14, 26.21], [-6.31, 3.71, 42.98], [-4.36, 2.62, 43.58], [-4.36, 1.42, 41.54], [-6.31, 0.08, 41.45], [-6.31, 4.09, 39.51], [-4.36, 2.74, 39.54], [-4.36, 1.42, 37.59], [-6.31, 0.07, 37.59], [-6.31, 4.11, 35.65], [-4.36, 2.77, 35.65], [-4.36, 1.42, 33.71], [-6.31, 0.07, 33.71], [-6.31, 4.11, 31.77], [-4.36, 2.77, 31.77], [-4.37, 1.4, 29.86], [-6.32, 0.1, 29.86], [-6.26, 4.23, 27.87], [-4.36, 2.84, 28.01], [-4.2, 1.52, 26.08], [-6.17, 0.25, 26.0]], "largest_force_eV_per_A": 0.059}, "notes_on_the_results": {"warnings": ["ZnPtF₆'s bare levels, and so the dipole, are those of its partly filled plane, and may be far from a real surface's. So may the line-up, where the crystals hardly bond.", "The joined cell has next to no gap in r²SCAN, so the offsets depend on how the states there are filled.", "The crystals have begun to react or mix, and the values include that. These atoms have lost at least half of their shortest bonds to their own crystal, and are bonded to the other: 1 F of ZnPtF₆ (from Pt to Al)."]}, "run_times": ["structure search with the learned potential PET-MAD and D3 (260 atoms): 720 s on 16 vCPUs (AMD EPYC).", "r²SCAN+rVV10 potentials and edges of a bulk crystal in our DFT code, 2 runs (2 to 8 atoms): 7 to 12 s each on 16 vCPUs (AMD EPYC).", "HSE06 band edges of a bulk crystal in our DFT code, 2 runs (2 to 8 atoms): 4 to 16 s each on 16 vCPUs (AMD EPYC, Intel Xeon).", "r²SCAN+rVV10 relaxation of a slab in our DFT code, 3 runs (100 to 260 atoms): 43 to 3,819 s each on 16 vCPUs (AMD EPYC).", "r²SCAN+rVV10 single point of a slab in our DFT code, 3 runs (100 to 260 atoms): 45 to 708 s each on 16 vCPUs (Intel Xeon)."]}